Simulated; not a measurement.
{"formula": "KYNb6F18", "space_group": "R3", "property": "band gap", "method": {"name": "HSE06, without phonons or spin–orbit coupling, but for the values that name the coupling", "program": "dft", "known_error": "We have no test on such crystals, and in our tests on other compounds of early transition metals HSE06 was usually wider than the measured gap, mostly an edge of absorption, by 0.4 to 1.0 eV."}, "notes": ["Coordinates of k are in the reciprocal axes of the conventional cell."], "structure": {"cell": {"a": 7.936, "c": 22.225}, "sites": [["K", "3a", 0, 0, -0.0089], ["Y", "3a", 0, 0, 0.2683], ["Nb", "9b", 0.0481, 0.2198, 0.8178], ["Nb", "9b", 0.1634, 0.7164, 0.3837], ["F", "9b", 0.0131, 0.2241, 0.2096], ["F", "9b", 0.0406, 0.2507, 0.4323], ["F", "9b", 0.0566, 0.2508, 0.6621], ["F", "9b", 0.1216, 0.6927, 0.992], ["F", "9b", 0.1444, 0.7231, 0.7635], ["F", "9b", 0.161, 0.7156, 0.5456]], "relaxed_in": "r²SCAN", "starting_structure": "a guess, made by putting other elements into another crystal's structure, and relaxing or resizing it with learned potentials"}, "values": {"band_gap_eV": 2.23, "gap_type": "direct", "valence_top_at": "zone-boundary point k = (0, 0.5, 1)", "conduction_bottom_at": "zone-boundary point k = (0, 0.5, 1)", "least_direct_gap_eV": 2.23, "band_gap_with_spin_orbit_eV": 2.22}, "ground_state": {"method": "r²SCAN", "program": "dft", "energy_above_hull_meV_per_atom": 1, "band_gap_eV": 1.65, "magnetic_order": "none"}, "notes_on_the_results": {"notes": ["The valence bands are as high at the zone-boundary point k = (0, 0, 1.5), to within 0.01 eV.", "The gap with spin–orbit coupling is HSE06's, less the 0.01 eV that the coupling takes from the gap in r²SCAN on this structure."]}, "run_times": {"this_property": ["HSE06 single point with band energies (26 atoms, 25 k-points, bands at 4 k-points): 99 s on 16 vCPUs (Intel Xeon).", "r²SCAN+SOC single point with band energies (26 atoms, 25 k-points, with a search for the band edges over many further k-points): 1.9 min on 16 vCPUs (Intel Xeon).", "Together these used 57 vCPU-minutes.", "Of these, the runs added for a study of the band edges with spin–orbit coupling (methods run: r²SCAN+SOC) used 31 vCPU-minutes.", "A calculation may also rest on runs that weren't added for it."]}}